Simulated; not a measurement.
{"property": "nucleation of a metal on a surface: a small cluster", "metal": "Nb", "atoms": 3, "substrate": "Si(100)-(2×1), with one H on each dimer atom", "series": ["Nb clusters on Si(100)-(2×1), with one H on each dimer atom, by the number of atoms", "Clusters of 3 atoms on Si(100)-(2×1), with one H on each dimer atom, by the metal", "Clusters of 3 Nb atoms, by the substrate"], "slab": "The slab was cut from the bulk crystal, with 7 atomic layers and an H-capped back. The lowest 2 layers and their H are held. Its cell has 80 atoms. This is the flat monohydride, whereas a wafer that was last cleaned in HF is rougher and richer in H.", "method": "Plane-wave PAW DFT, with a dipole correction, a 2×2 k-mesh shifted off Γ and 0.03 eV of Gaussian smearing, from which the energies are extrapolated to none. r²SCAN+rVV10 (cutoff 510 eV) chose the structures. PBEsol (510 eV) and rev-vdW-DF2 (510 eV) relaxed those again wherever they give a value, with no wider search. All are on r²SCAN+rVV10's lattice. In the DFT code each final energy had a search for lower electronic states with collinear spins, which doesn't try every magnetic order. There is no spin–orbit, zero-point or thermal term, and no vibrations were calculated. The free atom is in each method's lowest state, which needn't be the real atom's.", "search": "The learned potentials PET-MAD-S v1.6.0 and PET-OMat-S v1.0.0 (with D3) and a third one relaxed 594 random, grown and altered starts, some of them as deep as the lone adatom, and any that split or came within 4.3 Å of its periodic image was dropped. r²SCAN+rVV10 at 450 eV on a 1×1 k-mesh shifted off Γ began to relax 17 of their low structures, and went on with 1, of which 1 had the full settings. A potential also chose some of the relaxations' steps, but every structure here ends on DFT's own forces (at most 0.06 eV/Å, or 0.08 in the other relaxed methods). The lone adatom was relaxed from a structure that another search had found.", "definitions": "On the learned potentials most of this metal's clusters break bonds of this surface, so flat and heaped ones aren't compared. The energies are of the lowest structure that was met by relaxing clusters onto the surface, and include any reaction, so the binding against free atoms is only a lower bound. A positive binding is a gain.", "known_errors": "This method missed our own marks against measurements. In r²SCAN+rVV10, dimers' binding on metals had a median error of 47% (0.09 eV; always guessing the measured median gives 34%), too strong in 6 of 14, with the right sign in 10 of 11 changes over 0.1 eV. Lone atoms' binding, nearly all on metals, had a median error of 26% (0.53 eV; always guessing the measured median gives 15%), too strong in 21 of 26, with the right sign in 48 of 62 changes over 0.1 eV. Whether the flat cluster of six is the lower gave the observed wetting in 50 of 59 pairs, and wrongly said 'wets' in 9 and 'does not wet' in 0, while guessing that metals alone are wetted gets 50. No nitride, silica or passivated face was among these. A search of twice the effort from another seed, on 5 random pairs of this sort, ended over 0.1 eV lower for 3 of 10 structures and as much higher for 1 (by at most 0.6 eV, or 4% of that one's binding against free atoms).", "doubts": ["Some of these results are doubtful; see the notes after them."], "energies_eV": {"binding per atom, against lone adatoms": {"r²SCAN+rVV10": 1.21, "PBEsol": 1.04, "rev-vdW-DF2": 1.24}, "energy per atom over the bulk metal": {"r²SCAN+rVV10": 1.47, "PBEsol": 1.27, "rev-vdW-DF2": 1.49}, "binding per atom, against free atoms": {"r²SCAN+rVV10": 5.29, "PBEsol": 6.43, "rev-vdW-DF2": 5.86}}, "agreement_on_the_sign": {"binding per atom, against lone adatoms": "all 3 methods agree"}, "structures_in_r²SCAN+rVV10": {"surface_cell_ang": [[10.87, 0.0], [0.0, 10.87]], "lowest": {"shape": "planar", "distances_between_neighbours_ang": [2.57, 2.66, 2.77], "each_atom's_nearest_in_the_slab_ang": ["H 1.86, H 1.94, H 2.07, Si 2.58, Si 2.60, Si 2.69", "H 1.94, H 2.00, H 2.05, H 2.07, Si 2.50, Si 2.61, Si 2.63", "H 1.96, Si 2.67, Si 2.70, Si 2.76, Si 2.82, Si 2.85, Si 2.88, Si 2.94"], "heights_over_the_clean_slab's_highest_atom_but_H_ang": [1.24, 1.2, -0.62], "slab_bonds_parted": {"H–Si": 3}, "largest_move_of_a_slab_atom_but_H_ang": 0.25, "bader_charge_e": 3.17, "atoms'_Hirshfeld_moments_muB": [0.0, -0.1, 0.5], "moment_of_the_cell_muB": 1.0, "highest_filled_and_lowest_empty_level_on_the_mesh_from_the_vacuum_eV": [-4.45, -4.08], "binding_within_the_cluster_lifted_off_and_frozen_eV": 5.91, "binding_of_that_frozen_cluster_to_the_slab_eV": 9.96, "distance_to_its_periodic_image_ang": 9.0, "atoms_from_its_middle_ang": ["Nb -0.56 1.29 0.63", "Nb 1.25 -0.54 0.59", "Nb -0.69 -0.75 -1.23"], "nearest_slab_atoms_ang": ["H 1.17 1.29 -0.05", "H 0.56 0.62 2.07", "H -0.79 -0.76 0.73", "H 0.93 -2.51 1.14", "Si 1.01 -2.79 -0.47", "Si -2.80 1.06 -0.62", "Si -0.09 3.64 -0.38", "Si 3.59 0.01 -0.42", "Si 1.88 -0.80 -1.94", "Si -0.95 1.96 -1.94", "Si 0.44 0.59 -3.29", "Si -2.34 -2.24 -3.06", "Si -0.88 -3.65 -1.72", "Si -3.75 -0.78 -1.80", "Si -0.97 -0.88 -4.50"]}}, "lone_adatom": {"binding_against_the_free_atom_eV": {"r²SCAN+rVV10": 4.08, "PBEsol": 5.39, "rev-vdW-DF2": 4.62}, "in_r²SCAN+rVV10": {"each_atom's_nearest_in_the_slab_ang": ["H 1.96, Si 2.40, Si 2.51, Si 2.52, Si 2.57, Si 2.69, Si 2.69"], "heights_over_the_clean_slab's_highest_atom_but_H_ang": [-1.14], "slab_bonds_parted": {"Si–Si": 1}, "largest_move_of_a_slab_atom_but_H_ang": 1.12, "bader_charge_e": 0.87, "atoms'_Hirshfeld_moments_muB": [0.5], "moment_of_the_cell_muB": 1.0, "highest_filled_and_lowest_empty_level_on_the_mesh_from_the_vacuum_eV": [-4.4, -3.95]}}, "free_atom's_unpaired_electrons": {"r²SCAN+rVV10": 5.0, "PBEsol": 5.0, "rev-vdW-DF2": 5.0, "HSE06+D3(BJ)": 5.0}, "bulk_metal_cohesive_energy_eV": {"r²SCAN+rVV10": 6.76, "PBEsol": 7.7, "rev-vdW-DF2": 7.34}, "clean_slab_in_r²SCAN+rVV10": {"band_edges_from_the_vacuum_on_a_2x2_mesh_through_Gamma_eV": [-5.19, -3.77]}, "other_runs": "Those of the lone adatom, the clean slab and the other references are in this pair's record of two atoms, and each smaller cluster's in its own.", "notes_on_the_results": {"doubts": ["The lone adatom lies 1.1 Å below the slab's highest atom but H, and so in the surface or a hollow of it.", "An atom of the lowest cluster of 2 lies 1.2 Å below the slab's highest atom but H, and so in the surface or a hollow of it.", "An atom of the lowest cluster lies 0.6 Å below the slab's highest atom but H, and so in the surface or a hollow of it.", "In r²SCAN+rVV10 the lone adatom has sunk into the surface, while 2 of the 3 atoms of the cluster that the energies use lie over 1.5 Å higher. So its bindings against lone adatoms include the cost of bringing those up, and don't say how atoms bind when they meet on top of the surface.", "On the learned potentials, bonds of the slab parted under 100% of the clusters of four that were let down on it. Such structures are many, so a lower one may well have been missed, for the lone adatom too.", "The program questioned the state or energy of the free atom in PBEsol (fractionally_occupied_shell) and the free atom in rev-vdW-DF2 (fractionally_occupied_shell)."]}, "run_times": ["relaxations with a learned potential, and not DFT, 2 runs (83 atoms): 12 to 25 s each on one shared H100.", "search for a cluster's structures on the learned potential PET-MAD-S v1.6.0 (83 atoms): 1,419 s on 8 vCPUs (AMD EPYC).", "search for a cluster's structures on the learned potential PET-OMat-S v1.0.0 (83 atoms): 775 s on 8 vCPUs (AMD EPYC).", "r²SCAN+rVV10 points of a first look at a cluster, in the DFT code, 6 runs (83 atoms): 12 to 16 s each on one H100.", "r²SCAN+rVV10 points of a first look at a cluster (first steps chosen on PET-MAD-S v1.6.0, corrected to them), in the DFT code, 5 runs (83 atoms): 19 to 28 s each on one H100.", "r²SCAN+rVV10 points of a first look at a cluster (first steps chosen on PET-OMat-S v1.0.0, corrected to them), in the DFT code, 6 runs (83 atoms): 18 to 31 s each on one H100.", "r²SCAN+rVV10 points that relax a cluster (first steps chosen on PET-OMat-S v1.0.0, corrected to them), in the DFT code (83 atoms): 21 s on one H100.", "r²SCAN+rVV10 points that relax a cluster, with the search for lower states (first steps chosen on PET-OMat-S v1.0.0, corrected to them), in the DFT code (83 atoms): 27 s on one H100.", "search for a cluster's structures at the lone adatom's depth, on the learned potential PET-MAD-S v1.6.0, 3 runs (83 atoms): 128 to 174 s each on 16 vCPUs (AMD EPYC).", "search for a cluster's structures at the lone adatom's depth, on the learned potential PET-OMat-S v1.0.0, 3 runs (83 atoms): 80 to 98 s each on 16 vCPUs (AMD EPYC, Intel Xeon).", "PBEsol points that relax a cluster, with the search for lower states (first steps chosen on PET-OMat-S v1.0.0, corrected to them), in the DFT code (83 atoms): 29 s on one H100.", "rev-vdW-DF2 points that relax a cluster, with the search for lower states (first steps chosen on PET-OMat-S v1.0.0, corrected to them), in the DFT code (83 atoms): 27 s on one H100.", "r²SCAN+rVV10 single points of a cluster lifted off its slab, with the search for lower states, in the DFT code (3 atoms): 20 s on one H100.", "r²SCAN+rVV10 points that relax a cluster, with the search for lower states, in the DFT code (83 atoms): 42 s on one H100."]}